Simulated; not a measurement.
{"property": "local vibrational modes of a defect", "host": "zinc-blende ZnTe", "formula": "ZnTe", "defect": "an interstitial H", "symbol": "H_i", "charge": "-1", "space_group_of_the_host": "F-43m", "series": ["Local modes of an interstitial atom in zinc-blende ZnTe", "Local modes of H_i in zinc-blende ZnTe, by charge", "Local modes of H_i(-1) across hosts"], "method": "Every value is calculated by DFT, and not measured, in the plane-wave PAW program VASP 6.6.1, and is in the meta-GGA r²SCAN unless it's under another method's name. The cell has 64 sites, on the lattice of r²SCAN in our DFT code, with a shifted 2×2×2 k-mesh, a cutoff of 500 eV and the PAW files H_GW, Te_GW and Zn_GW. Its charge has a uniform background, and its forces no correction for that. Each run began with a rough one in PBEsol, from neutral atoms, whose mismatch in charge can set off a BRMIX warning there. The form and spin that it starts from were the lowest at this charge in HSE06, in a search of many sites, shapes and spins in our DFT code, on an earlier build, in which this charge is stable for some Fermi levels. That leaves out states whose carrier spreads into the host's bands. Such a search misses a lower form in about 4% of cases. r²SCAN relaxed that start, and moved the light atom (H#1) by ±0.02 Å along three axes. The other force constants began as the perfect supercell's in r²SCAN, with guessed springs for new bonds. Those that a local mode needs were then calculated, by further moves along it, until at least 95% of it lay along calculated moves. That analysis is by our own code. To compare methods, r²SCAN, the screened hybrid HSE06 and the GGAs PBEsol and RPBE were each set to relax the defect in a cell of 64 sites with one k-point, and to move it there along the highest of those modes, up to three (only the highest of a degenerate set), allowing for a small change in their shape. All keep that one lattice. Each method's own would change its values. There is no dispersion term, spin–orbit coupling, temperature or zero-point expansion of the lattice.", "lab_check": "For modes of H, r²SCAN passed a check against 43 measured lines, mostly stretches, in Si, Ge, III–V and II–VI compounds and oxides. Taking the anharmonic fundamental where one is given, it was 3.3% off on average and 12% at worst, and its changes between defects in one host were 15% off, with the right sign in all 61 that were over 3%. Ten of those stretches have only a harmonic value, which was 5% too high on average. With the same anharmonic shifts, HSE06 was about 4% off (mostly too high), PBEsol 6% (mostly too low) and RPBE 3%. Over both H and heavier atoms, 45 isotope shifts were 4.6% off. Most of the measured lines were read in abstracts, reviews and tables, and no mode in a gap of the host's bands was among them.", "known_error": "No larger cell was tried in this host. In silicon, a cell of this size with this k-mesh mostly gave wavenumbers up to 3% lower than one of 216 sites, and another structure for H beside Pt or Ag. Harder PAW files at 950 eV changed 115 defects' modes by 0.5% on average and 7% at most. Moving every atom changed three defects' by at most 0.2%. A mode near a band's edge can count as local in one cell and not in another, and one can be missed if it's weakly localised, above all in a gap, or if it lies mostly on a displaced neighbour. Under 1,000 cm⁻¹ HSE06's values, which come from its forces, are now and then rough. ", "definitions": "A local mode here lies outside the perfect crystal's phonon bands (over 1% above their top, or in a gap and 2.5% clear of them), and has at least 30% of its kinetic energy on the light atoms and their neighbours. The defect's other atoms may have modes of their own, which are given apart, and only where they were calculated and lie over 2% above the bands. The point group is that of the atoms within about 3 Å of the defect, to 0.05 Å. Modes that it makes degenerate are given as one, at their mean, since the cell's shape and its k-points can split them, and can lower the point group too. Wavenumbers are harmonic unless they're called anharmonic, and are for each element's commonest isotope. Whether a mode shows in infrared absorption or Raman scattering isn't calculated. A light atom's force constants and own wavenumbers are with every other atom held, along its three principal axes, and aren't lines of a spectrum. Its quartiles are those of the wavenumbers among which its kinetic energy along that axis is shared once all atoms move. Inside the host's bands these are rough, since they rest mostly on the perfect crystal's force constants, and are no sharp lines. A small v is a vacancy.", "structure_in_r²SCAN": {"shape": "One H lies between the sites, with 2 Zn at 1.71 to 1.72 Å. Of the host's other atoms, these have drawn together: Zn–Zn from 4.32 to 2.87 Å.", "point_group": "C2v", "atoms_Å": {"H#1": "0.000 0.000 0.000", "Zn#2": "-0.933 -1.014 1.014", "Zn#3": "-0.943 1.016 -1.016", "Te#4": "-3.155 -0.005 0.005"}, "largest_force_left_eV/Å": 0.005}, "electrons_in_r²SCAN": {"net_spin_μB": 0, "least_gap_within_one_spin_at_the_k_point_eV": 2.37, "energies_of_other_net_spins_above_it_unrelaxed_with_64_sites_and_one_k_point_eV": {"2 μB": 2.36}}, "top_of_the_host's_phonon_bands_in_r²SCAN": "204 cm⁻¹, from the force constants of a perfect cell of 216 sites. Those lack the long-range field of the longest longitudinal optical waves, which may lie higher, or in a gap. Without that field a gap among the optical bands can also close, and a mode in it then isn't listed.", "local_modes": [{"r²SCAN_wavenumber_cm⁻¹": 1375, "degeneracy": 1, "lies": "576% above the host's phonon bands", "motion": "H#1 moves to and fro between Zn#2 and Zn#3, lengthening one distance as it shortens the other: an asymmetric stretch.", "shares_of_its_kinetic_energy": {"H#1": 0.99}, "moves_for_a_longest_of_1": {"H#1": "0.04 0.71 -0.71"}, "changes_of_bonds_with_those_moves": {"H#1–Zn#2": 0.86, "H#1–Zn#3": -0.82}, "direction_of_H#1's_move": "2° from a ⟨110⟩ direction", "isotopes_in_r²SCAN": [{"change": "D in place of H at H#1", "wavenumber_cm⁻¹": 975, "shift_cm⁻¹": -400.0, "ratio_of_H's_to_D's": 1.41}], "by_method_with_64_sites_and_one_k_point_cm⁻¹": {"r²SCAN": 1402, "HSE06": 1365, "PBEsol": 1349, "RPBE": 1307}, "methods'_range_as_%_of_their_mean": 7.0}, {"r²SCAN_wavenumber_cm⁻¹": 1123, "degeneracy": 1, "lies": "452% above the host's phonon bands", "shares_of_its_kinetic_energy": {"H#1": 0.99}, "moves_for_a_longest_of_1": {"H#1": "1.00 -0.03 0.03"}, "changes_of_bonds_with_those_moves": {"H#1–Zn#2": 0.52, "H#1–Zn#3": 0.59}, "direction_of_H#1's_move": "2° from a ⟨100⟩ direction", "isotopes_in_r²SCAN": [{"change": "D in place of H at H#1", "wavenumber_cm⁻¹": 799, "shift_cm⁻¹": -324.2, "ratio_of_H's_to_D's": 1.406}], "by_method_with_64_sites_and_one_k_point_cm⁻¹": {"r²SCAN": 1059, "HSE06": 1043, "PBEsol": 988, "RPBE": 1003}, "methods'_range_as_%_of_their_mean": 7.0}, {"r²SCAN_wavenumber_cm⁻¹": 679, "degeneracy": 1, "lies": "234% above the host's phonon bands", "motion": "H#1 moves across its bonds to Zn#2 and Zn#3: a bend, or wag.", "shares_of_its_kinetic_energy": {"H#1": 0.99}, "moves_for_a_longest_of_1": {"H#1": "0.00 0.71 0.71"}, "direction_of_H#1's_move": "0° from a ⟨110⟩ direction", "isotopes_in_r²SCAN": [{"change": "D in place of H at H#1", "wavenumber_cm⁻¹": 482, "shift_cm⁻¹": -197.4, "ratio_of_H's_to_D's": 1.41}], "by_method_with_64_sites_and_one_k_point_cm⁻¹": {"r²SCAN": 690, "HSE06": 682, "PBEsol": 635, "RPBE": 647}, "methods'_range_as_%_of_their_mean": 8.4}, {"r²SCAN_wavenumber_cm⁻¹": 208, "degeneracy": 1, "lies": "2% above the host's phonon bands, but so near them that the longest longitudinal optical waves, which the cell lacks, may reach it", "motion": "It's mostly a motion of other atoms, with under a tenth of its kinetic energy on H#1.", "shares_of_its_kinetic_energy": {"Zn#2": 0.24, "Zn#3": 0.22, "Te#4": 0.19}, "moves_for_a_longest_of_1": {"H#1": "0.17 0.00 0.00", "Zn#2": "-0.82 0.41 -0.41", "Zn#3": "-0.77 -0.40 0.39", "Te#4": "0.62 0.00 0.01"}}], "light_atoms_in_r²SCAN": [{"atom": "H#1", "neighbours_Å": {"Zn#2": 1.711, "Zn#3": 1.718}, "angle_between_them_°": 114, "principal_axes": [{"axis": "-0.04 -0.71 0.71", "force_constant_eV/Å²": 6.97, "own_wavenumber_cm⁻¹": 1372, "quartiles_cm⁻¹": [1380, 1380, 1380]}, {"axis": "-1.00 0.03 -0.03", "force_constant_eV/Å²": 4.62, "own_wavenumber_cm⁻¹": 1117, "quartiles_cm⁻¹": [1120, 1120, 1120]}, {"axis": "0.00 0.71 0.71", "force_constant_eV/Å²": 1.7, "own_wavenumber_cm⁻¹": 677, "quartiles_cm⁻¹": [680, 680, 680]}], "harmonic_zero_point_energy_saved_by_D_meV": 57}], "bonds_by_method_with_64_sites_and_one_k_point_Å": {"mean from H#1 to Zn#2 and Zn#3": {"r²SCAN": 1.721, "HSE06": 1.744, "PBEsol": 1.739, "RPBE": 1.751}}, "host_crystal": {"primitive_cell_Å": ["3.0570 -3.0570 0.0000", "-3.0570 0.0000 -3.0570", "3.0570 3.0570 0.0000"], "supercell_matrices": {"64 sites": [[-2, -4, -2], [-2, 0, 2], [-2, 0, -2]]}}, "run_times": ["r²SCAN relaxation, force constants and local modes, in VASP, in the small cell, on a 2×2×2 k-mesh (65 atoms): 6,645 s on 32 vCPUs (AMD EPYC).", "r²SCAN relaxation and displacements, in VASP, in the small cell (65 atoms): 2,630 s on 16 vCPUs (AMD EPYC).", "HSE06 relaxation and displacements, in VASP, in the small cell (65 atoms): 3,947 s on 32 vCPUs (Intel Xeon).", "PBEsol relaxation and displacements, in VASP, in the small cell (65 atoms): 1,000 s on 16 vCPUs (Intel Xeon).", "RPBE relaxation and displacements, in VASP, in the small cell (65 atoms): 515 s on 16 vCPUs (AMD EPYC).", "r²SCAN single point at another spin, in VASP, in the small cell (65 atoms): 155 s on 32 vCPUs (Intel Xeon)."]}